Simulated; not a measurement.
{"material": "P-3m1 Ge₂As₂Te₅(0001) on Pca2₁ ZrO₂(100)", "family": "junctions of semiconductors and insulators", "design": {"substrate": "ZrO2 Pca2_1", "film": "Ge2As2Te5", "fit": 1}, "method": "One abrupt interface between two stoichiometric slabs in vacuum, at 0 K, with the film strained to the substrate. Indices are on the axes of each space group's standard setting. Each crystal was relaxed beforehand in r²SCAN+rVV10 in VASP. The learned potential PET-MAD ranked its faces and endings, and with D3 chose the arrangement, and but for magnetic metals and some other magnets set the film's thinning and inner displacements and each slab's far face, which DFT holds as they are. r²SCAN+rVV10 in our DFT code (PAW, 480 eV, dipole correction) relaxed up to 6 Å on each side of the interface, and the same atoms of each slab alone, for up to three pairs of endings. The values are those of the pair with the highest work of separation less the cost of its two cuts, which is the potential's less what the bare slabs gain in DFT. Band edges are those of the unstrained bulk crystals in HSE06, plus any spin–orbit shift from r²SCAN in VASP, lined up by the atoms' potentials in each slab's middle, and followed to the interface along any field there.", "check_against_measurements": {"summary": "The valence offsets were compared with published measurements on 103 pairs, whatever face was measured, and the conduction offsets on 40, many of them derived from measured gaps. They were 0.91 and 0.93 eV off (root mean square). Half of the valence offsets were within 0.38 eV, but 19 missed by over 1 eV, and the worst by 3.9 eV. Sorted afterwards, those with a face that is said to be made neutral by a partly filled plane, or with a warning of a field, did no better than predicting no change, and those with a gap of over 6 eV were about 1.2 eV off. The work and the dipole are unchecked. About a fifth of the library was added after this comparison: most of its magnets, ordered alloys and semimetals, every crystal of over 24 atoms, and those with Pr, Nd or a noble gas.", "properties": {"valence offset": {"bar": "missed, with a mean error in a change of 0.92 eV, against a bar of 0.35 and 1.76 for predicting no change", "least_change_taken_as_resolved": "0.95 eV"}, "conduction offset": {"bar": "missed, with a mean error in a change of 0.70 eV, against a bar of 0.35 and 1.42 for predicting no change", "least_change_taken_as_resolved": "0.95 eV"}}}, "warnings": ["Spin–orbit coupling may close or invert Ge₂As₂Te₅'s gap, which these edges don't allow for, so they may be out by a few tenths of an eV.", "Nothing tests how far the two crystals would react in time, or whether this interface could be grown. Other faces, endings or oxygen contents can give very different values."], "caution": "Some of these results are doubtful; see the notes after them.", "substrate": {"formula": "ZrO2", "space_group": "Pca2_1", "lattice_lengths_A": [5.272, 5.064, 5.085], "face": "(100)", "cells_in_the_ending": 1, "outer_planes_before_relaxing": "O, O at 0.5 Å, Zr at 1.1 Å, Zr at 1.4 Å (the cut goes through a plane of O₂, and leaves it partly filled, with O)", "on_the_relaxed_bare_face": "each element's outermost atom lies at a depth of 0.0 Å for O and 0.9 Å for Zr", "hse06_gap_eV": 5.5, "r2scan_rvv10_gap_without_spin_orbit_coupling_eV": 4.39, "spin_orbit_coupling_included": true, "bare_ionisation_energy_eV": 8.54, "bare_electron_affinity_eV": 3.04}, "film": {"formula": "Ge2As2Te5", "space_group": "P-3m1", "lattice_lengths_A": [4.111, 4.111, 16.885], "face": "(0001)", "cells_in_the_ending": 1, "outer_planes_before_relaxing": "Te, As at 1.5 Å", "on_the_relaxed_bare_face": "each element's outermost atom lies at a depth of 0.0 Å for Te, 1.5 Å for As and 5.0 Å for Ge", "note": "The lattice lengths are the unstrained crystal's, and the bare levels the strained film's.", "hse06_gap_eV": 0.45, "r2scan_rvv10_gap_without_spin_orbit_coupling_eV": 0.33, "spin_orbit_coupling_included": true, "bare_ionisation_energy_eV": 4.92, "bare_electron_affinity_eV": 4.47}, "fit": "5 cells of Ge₂As₂Te₅(0001) on 3 of ZrO₂(100), with [1-100] along [011], in 77.3 Å² and 216 atoms; the film is strained by +4.8% and +0.8% in the plane and −2.1% along its normal", "values": {"valence_offset_eV": 3.19, "conduction_offset_eV": -1.86, "work_of_separation_J_per_m2": 0.37, "shortest_distance_across_A": 3.08, "interface_dipole_eV": -0.42, "alignment": "straddling (type I), with the lower conduction edge in Ge₂As₂Te₅ and the higher valence edge in Ge₂As₂Te₅"}, "standard_errors": {}, "definitions": {"valence_offset_eV": "The film's valence edge less the substrate's.", "conduction_offset_eV": "The film's conduction edge less the substrate's.", "work_of_separation_J_per_m2": "The energy to part the interface into two relaxed slabs, with the film still strained.", "shortest_distance_across_A": "The shortest distance between an atom of the substrate and one of the film.", "interface_dipole_eV": "How far joining raises the film's levels against the substrate's, from where a common vacuum level puts them."}, "search": ["the learned potential PET-MAD, with D3's dispersion, relaxed 32 placings, and has a work of separation of 0.42 J/m² for this one", "ZrO₂ ends, before relaxing and in one cell of its face, in O, O at 0.5 Å, Zr at 1.1 Å, Zr at 1.4 Å (the cut goes through a plane of O₂, and leaves it partly filled, with O)", "Ge₂As₂Te₅ ends, before relaxing and in one cell of its face, in Te, As at 1.5 Å"], "other_endings": [], "bonding": "shortest distance across 3.08 Å (Te–O, the film's atom first); contacts within 1.17 times their covalent radii and 0.7 Å of both atoms' shortest: Te–Zr 5.2 per nm² at 3.37–3.65 Å", "structure": {"cell_A": [[5.064, 5.085, 0.0], [-10.128, 5.085, 0.0], [0.0, 0.0, 64.0]], "symbols": "O O Zr Zr O O O O Zr Zr O O O O Zr Zr O O O O Zr Zr O O O O Zr Zr O O O O Zr Zr O O O O Zr Zr O O O O Zr Zr O O O O Zr Zr O O O O Zr Zr O O O O Zr Zr O O O O Zr Zr O O O O Zr Zr O O O O Zr Zr O O O O Zr Zr O O O O Zr Zr O O O O Zr Zr O O O O Zr Zr O O O O Zr Zr O O O O Zr Zr O O O O Zr Zr O O Te As Te Ge Te Ge Te As Te Te As Te Ge Te Ge Te As Te Te As Te Ge Te Ge Te As Te Te As Te Ge Te Ge Te As Te Te As Te Ge Te Ge Te As Te Te As Te Ge Te Ge Te As Te Te As Te Ge Te Ge Te As Te Te As Te Ge Te Ge Te As Te Te As Te Ge Te Ge Te As Te Te As Te Ge Te Ge Te As Te", "substrate_atoms": 126, "positions_from_the_learned_potential_A": [[-5.04, 3.84, 6.81], [-2.56, 6.23, 7.0], [-3.85, 7.64, 7.76], [-1.23, 5.04, 7.92], [-2.32, 8.57, 8.62], [-4.97, 6.35, 8.88], [-4.95, 8.89, 9.41], [-2.3, 5.95, 9.74], [-1.21, 7.63, 10.36], [-3.87, 5.06, 10.65], [-2.86, 8.4, 11.24], [-0.18, 6.35, 11.66], [-5.25, 3.8, 11.98], [-2.89, 5.79, 12.45], [-3.88, 7.64, 12.99], [-1.18, 5.09, 13.32], [-2.17, 8.34, 13.85], [-4.87, 6.36, 14.38], [-4.87, 8.9, 14.56], [-2.17, 5.79, 15.09], [-1.18, 7.64, 15.63], [-3.88, 5.09, 15.95], [-2.89, 8.34, 16.49], [-0.19, 6.36, 17.01], [-5.26, 3.81, 17.2], [-2.89, 5.79, 17.73], [-3.88, 7.64, 18.26], [-1.18, 5.09, 18.59], [-2.17, 8.34, 19.12], [-4.88, 6.35, 19.61], [-4.89, 8.9, 19.93], [-2.21, 5.86, 20.35], [-1.2, 7.62, 20.92], [-3.87, 5.1, 21.21], [-2.79, 8.49, 21.85], [-0.12, 6.37, 22.19], [-5.18, 3.84, 22.68], [-2.73, 6.03, 23.0], [-3.85, 7.59, 23.63], [-1.2, 5.13, 23.87], [-2.52, 8.76, 24.6], [-5.11, 6.4, 24.76], [-5.04, 8.92, 6.81], [-7.62, 6.23, 7.0], [1.22, 2.55, 7.76], [-6.3, 5.04, 7.92], [2.74, 3.48, 8.62], [0.1, 1.27, 8.88], [0.11, 3.8, 9.41], [-7.36, 5.95, 9.74], [-6.28, 7.63, 10.36], [-8.94, 5.06, 10.65], [2.21, 3.31, 11.24], [-5.24, 6.35, 11.66], [-5.25, 8.89, 11.98], [-7.95, 5.79, 12.45], [1.18, 2.55, 12.99], [-6.24, 5.09, 13.32], [2.89, 3.25, 13.85], [0.19, 1.27, 14.38], [0.19, 3.81, 14.56], [-7.24, 5.79, 15.09], [-6.24, 7.64, 15.63], [-8.95, 5.09, 15.95], [2.17, 3.25, 16.49], [-5.26, 6.36, 17.01], [-5.26, 8.9, 17.2], [-7.95, 5.79, 17.73], [1.18, 2.55, 18.26], [-6.24, 5.09, 18.59], [2.89, 3.25, 19.12], [0.18, 1.26, 19.61], [0.17, 3.81, 19.93], [-7.27, 5.85, 20.35], [-6.27, 7.61, 20.92], [-8.93, 5.1, 21.22], [2.27, 3.39, 21.83], [-5.15, 6.38, 22.18], [-5.18, 8.94, 22.72], [-7.8, 6.02, 22.98], [1.26, 2.53, 23.62], [-6.29, 5.08, 23.83], [2.59, 3.7, 24.56], [-0.02, 1.38, 24.79], [0.03, 3.84, 6.81], [2.51, 6.23, 7.0], [-3.85, 2.55, 7.76], [3.83, 5.04, 7.92], [-2.32, 3.48, 8.62], [0.1, 6.35, 8.88], [-4.95, 3.8, 9.41], [2.77, 5.95, 9.74], [-1.21, 2.54, 10.36], [1.19, 5.06, 10.65], [-2.86, 3.31, 11.24], [-0.18, 1.26, 11.66], [-0.18, 3.8, 11.98], [2.17, 5.79, 12.45], [-3.88, 2.55, 12.99], [3.88, 5.09, 13.32], [-2.17, 3.25, 13.85], [0.19, 6.36, 14.38], [-4.87, 3.81, 14.56], [2.89, 5.79, 15.09], [-1.18, 2.55, 15.63], [1.18, 5.09, 15.95], [-2.89, 3.25, 16.49], [-0.19, 1.27, 17.01], [-0.19, 3.81, 17.2], [2.17, 5.79, 17.73], [-3.88, 2.55, 18.26], [3.88, 5.09, 18.59], [-2.17, 3.25, 19.12], [0.18, 6.35, 19.61], [-4.89, 3.81, 19.92], [2.86, 5.85, 20.35], [-1.21, 2.52, 20.92], [1.19, 5.1, 21.21], [-2.79, 3.4, 21.82], [-0.1, 1.3, 22.19], [-0.1, 3.85, 22.74], [2.34, 6.03, 22.95], [-3.82, 2.52, 23.6], [3.85, 5.16, 23.84], [-2.53, 3.69, 24.56], [0.04, 6.44, 24.78], [-0.78, 2.68, 57.19], [-0.3, 0.47, 55.67], [1.64, 2.03, 53.84], [-0.85, 2.89, 52.18], [0.01, 0.36, 50.43], [1.52, 2.22, 48.69], [-0.67, 2.76, 47.02], [-0.16, 0.59, 45.17], [1.68, 2.13, 43.68], [-0.74, 2.75, 40.65], [-0.25, 0.51, 39.16], [1.66, 2.07, 37.3], [-0.85, 2.89, 35.65], [0.01, 0.36, 33.9], [1.52, 2.22, 32.15], [-0.68, 2.78, 30.52], [-0.07, 0.64, 28.65], [1.77, 2.09, 27.17], [-3.82, 5.73, 57.19], [-3.34, 3.53, 55.67], [-1.4, 5.08, 53.84], [-3.88, 5.95, 52.18], [-3.03, 3.41, 50.43], [-1.52, 5.27, 48.69], [-3.71, 5.82, 47.02], [-3.2, 3.64, 45.17], [-1.36, 5.18, 43.68], [-3.78, 5.8, 40.65], [-3.29, 3.56, 39.16], [-1.37, 5.12, 37.3], [-3.88, 5.95, 35.65], [-3.03, 3.41, 33.9], [-1.52, 5.27, 32.15], [-3.69, 5.82, 30.5], [-3.12, 3.75, 28.65], [-1.35, 5.24, 27.18], [0.23, 6.75, 57.19], [0.71, 4.54, 55.67], [2.65, 6.1, 53.84], [0.17, 6.96, 52.18], [1.02, 4.43, 50.43], [2.54, 6.29, 48.69], [0.34, 6.83, 47.02], [0.86, 4.65, 45.17], [2.69, 6.2, 43.68], [0.27, 6.82, 40.65], [0.76, 4.58, 39.16], [2.68, 6.14, 37.3], [0.17, 6.96, 35.65], [1.02, 4.43, 33.9], [2.54, 6.29, 32.15], [0.34, 6.83, 30.49], [0.96, 4.76, 28.62], [2.75, 6.21, 27.12], [3.27, 3.7, 57.19], [-6.38, 6.58, 55.67], [-4.44, 8.13, 53.84], [3.21, 3.91, 52.18], [-6.07, 6.46, 50.43], [-4.55, 8.32, 48.69], [3.38, 3.78, 47.02], [-6.23, 6.69, 45.17], [-4.4, 8.23, 43.68], [3.31, 3.77, 40.65], [-6.32, 6.62, 39.16], [-4.41, 8.17, 37.3], [3.21, 3.91, 35.65], [-6.07, 6.46, 33.9], [-4.55, 8.32, 32.15], [3.36, 3.81, 30.52], [-6.17, 6.81, 28.7], [-4.41, 8.35, 27.21], [-7.87, 4.71, 57.19], [-2.33, 7.59, 55.67], [-5.45, 4.07, 53.84], [-7.94, 4.93, 52.18], [-2.01, 7.48, 50.43], [-5.57, 4.25, 48.69], [-7.76, 4.8, 47.02], [-2.18, 7.7, 45.17], [-5.41, 4.16, 43.68], [-7.83, 4.78, 40.65], [-2.27, 7.63, 39.16], [-5.43, 4.1, 37.3], [-7.94, 4.93, 35.65], [-2.01, 7.48, 33.9], [-5.57, 4.25, 32.15], [-7.76, 4.82, 30.52], [-2.12, 7.86, 28.66], [-5.38, 4.23, 27.17]], "relaxed_positions_A": [[-5.04, 3.84, 6.81], [-2.56, 6.23, 7.0], [-3.85, 7.64, 7.76], [-1.23, 5.04, 7.92], [-2.32, 8.57, 8.62], [-4.97, 6.35, 8.88], [-4.95, 8.89, 9.41], [-2.3, 5.95, 9.74], [-1.21, 7.63, 10.36], [-3.87, 5.06, 10.65], [-2.86, 8.4, 11.24], [-0.18, 6.35, 11.66], [-5.25, 3.8, 11.98], [-2.89, 5.79, 12.45], [-3.88, 7.64, 12.99], [-1.18, 5.09, 13.32], [-2.17, 8.34, 13.85], [-4.87, 6.36, 14.38], [-4.87, 8.9, 14.56], [-2.17, 5.79, 15.09], [-1.18, 7.64, 15.63], [-3.88, 5.09, 15.95], [-2.89, 8.34, 16.49], [-0.19, 6.36, 17.01], [-5.26, 3.81, 17.2], [-2.89, 5.79, 17.73], [-3.88, 7.64, 18.26], [-1.18, 5.09, 18.59], [-2.17, 8.34, 19.12], [-4.88, 6.35, 19.6], [-4.89, 8.9, 19.92], [-2.2, 5.85, 20.34], [-1.19, 7.62, 20.93], [-3.85, 5.1, 21.22], [-2.79, 8.47, 21.83], [-0.11, 6.36, 22.17], [-5.17, 3.83, 22.69], [-2.73, 6.02, 22.99], [-3.84, 7.59, 23.65], [-1.21, 5.11, 23.87], [-2.49, 8.75, 24.57], [-5.09, 6.4, 24.75], [-5.04, 8.92, 6.81], [-7.62, 6.23, 7.0], [1.22, 2.55, 7.76], [-6.3, 5.04, 7.92], [2.74, 3.48, 8.62], [0.1, 1.27, 8.88], [0.11, 3.8, 9.41], [-7.36, 5.95, 9.74], [-6.28, 7.63, 10.36], [-8.94, 5.06, 10.65], [2.21, 3.31, 11.24], [-5.24, 6.35, 11.66], [-5.25, 8.89, 11.98], [-7.95, 5.79, 12.45], [1.18, 2.55, 12.99], [-6.24, 5.09, 13.32], [2.89, 3.25, 13.85], [0.19, 1.27, 14.38], [0.19, 3.81, 14.56], [-7.24, 5.79, 15.09], [-6.24, 7.64, 15.63], [-8.95, 5.09, 15.95], [2.17, 3.25, 16.49], [-5.26, 6.36, 17.01], [-5.26, 8.9, 17.2], [-7.95, 5.79, 17.73], [1.18, 2.55, 18.26], [-6.24, 5.09, 18.59], [2.89, 3.25, 19.12], [0.19, 1.26, 19.6], [0.17, 3.81, 19.92], [-7.26, 5.84, 20.34], [-6.26, 7.61, 20.93], [-8.92, 5.09, 21.22], [2.27, 3.38, 21.81], [-5.16, 6.37, 22.17], [-5.17, 8.93, 22.73], [-7.8, 6.01, 22.97], [1.26, 2.51, 23.63], [-6.28, 5.09, 23.84], [2.59, 3.68, 24.55], [-0.02, 1.37, 24.77], [0.03, 3.84, 6.81], [2.51, 6.23, 7.0], [-3.85, 2.55, 7.76], [3.83, 5.04, 7.92], [-2.32, 3.48, 8.62], [0.1, 6.35, 8.88], [-4.95, 3.8, 9.41], [2.77, 5.95, 9.74], [-1.21, 2.54, 10.36], [1.19, 5.06, 10.65], [-2.86, 3.31, 11.24], [-0.18, 1.26, 11.66], [-0.18, 3.8, 11.98], [2.17, 5.79, 12.45], [-3.88, 2.55, 12.99], [3.88, 5.09, 13.32], [-2.17, 3.25, 13.85], [0.19, 6.36, 14.38], [-4.87, 3.81, 14.56], [2.89, 5.79, 15.09], [-1.18, 2.55, 15.63], [1.18, 5.09, 15.95], [-2.89, 3.25, 16.49], [-0.19, 1.27, 17.01], [-0.19, 3.81, 17.2], [2.17, 5.79, 17.73], [-3.88, 2.55, 18.26], [3.88, 5.09, 18.59], [-2.17, 3.25, 19.12], [0.19, 6.35, 19.6], [-4.89, 3.82, 19.91], [2.86, 5.85, 20.34], [-1.2, 2.52, 20.93], [1.2, 5.09, 21.22], [-2.78, 3.4, 21.81], [-0.1, 1.28, 22.17], [-0.1, 3.84, 22.73], [2.34, 6.02, 22.94], [-3.83, 2.5, 23.63], [3.85, 5.14, 23.85], [-2.5, 3.66, 24.55], [0.04, 6.41, 24.76], [-0.82, 2.65, 57.27], [-0.34, 0.45, 55.76], [1.6, 2.01, 53.93], [-0.88, 2.87, 52.27], [-0.02, 0.33, 50.52], [1.49, 2.19, 48.77], [-0.71, 2.74, 47.11], [-0.19, 0.56, 45.26], [1.64, 2.1, 43.76], [-0.78, 2.72, 40.74], [-0.28, 0.49, 39.25], [1.63, 2.04, 37.39], [-0.88, 2.87, 35.73], [-0.02, 0.33, 33.98], [1.49, 2.19, 32.24], [-0.7, 2.75, 30.58], [-0.11, 0.62, 28.67], [1.76, 2.05, 27.2], [-3.86, 5.71, 57.27], [-3.38, 3.5, 55.76], [-1.44, 5.06, 53.93], [-3.92, 5.92, 52.27], [-3.06, 3.38, 50.52], [-1.55, 5.25, 48.77], [-3.75, 5.79, 47.11], [-3.23, 3.61, 45.26], [-1.4, 5.15, 43.76], [-3.82, 5.77, 40.74], [-3.32, 3.54, 39.25], [-1.41, 5.09, 37.39], [-3.92, 5.92, 35.73], [-3.06, 3.38, 33.98], [-1.55, 5.25, 32.24], [-3.71, 5.79, 30.56], [-3.15, 3.74, 28.71], [-1.36, 5.21, 27.23], [0.2, 6.72, 57.27], [0.67, 4.52, 55.76], [2.62, 6.07, 53.93], [0.13, 6.94, 52.27], [0.99, 4.4, 50.52], [2.5, 6.26, 48.77], [0.31, 6.81, 47.11], [0.82, 4.63, 45.26], [2.65, 6.17, 43.76], [0.23, 6.79, 40.74], [0.73, 4.56, 39.25], [2.64, 6.11, 37.39], [0.13, 6.94, 35.73], [0.99, 4.4, 33.98], [2.5, 6.26, 32.24], [0.32, 6.8, 30.54], [0.9, 4.78, 28.69], [2.73, 6.21, 27.16], [3.23, 3.67, 57.27], [-6.42, 6.55, 55.76], [-4.47, 8.11, 53.93], [3.17, 3.89, 52.27], [-6.1, 6.44, 50.52], [-4.59, 8.3, 48.77], [3.34, 3.76, 47.11], [-6.27, 6.66, 45.26], [-4.44, 8.21, 43.76], [3.27, 3.74, 40.74], [-6.36, 6.59, 39.25], [-4.45, 8.14, 37.39], [3.17, 3.89, 35.73], [-6.1, 6.44, 33.98], [-4.59, 8.3, 32.24], [3.35, 3.77, 30.57], [-6.22, 6.8, 28.75], [-4.44, 8.35, 27.24], [-7.91, 4.69, 57.27], [-2.37, 7.57, 55.76], [-5.49, 4.04, 53.93], [-7.97, 4.9, 52.27], [-2.05, 7.45, 50.52], [-5.6, 4.23, 48.77], [-7.8, 4.77, 47.11], [-2.22, 7.68, 45.26], [-5.45, 4.14, 43.76], [-7.87, 4.76, 40.74], [-2.31, 7.61, 39.25], [-5.46, 4.08, 37.39], [-7.97, 4.9, 35.73], [-2.05, 7.45, 33.98], [-5.6, 4.23, 32.24], [-7.78, 4.8, 30.56], [-2.16, 7.87, 28.69], [-5.36, 4.19, 27.2]], "largest_force_eV_per_A": 0.061}, "notes_on_the_results": {"warnings": ["ZrO₂'s bare levels, and so the dipole, are those of its partly filled plane, and may be far from a real surface's. So may the line-up, where the crystals hardly bond."]}, "run_times": ["structure search with the learned potential PET-MAD and D3 (216 atoms): 352 s on 16 vCPUs (Intel Xeon).", "r²SCAN+rVV10 potentials and edges of a bulk crystal in our DFT code, 2 runs (9 to 12 atoms): 8 to 10 s each on 16 vCPUs (Intel Xeon).", "HSE06 band edges of a bulk crystal in our DFT code, 2 runs (9 to 12 atoms): 8 to 16 s each on 16 vCPUs (AMD EPYC, Intel Xeon).", "r²SCAN+rVV10 relaxation of a slab in our DFT code, 3 runs (90 to 216 atoms): 92 to 2,372 s each on 16 vCPUs (AMD EPYC).", "r²SCAN+rVV10 single point of a slab in our DFT code, 3 runs (90 to 216 atoms): 47 to 703 s each on 16 vCPUs (AMD EPYC)."]}